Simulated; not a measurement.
{"material": "Cmcm Ta₃N₅(110) on R-3c Cr₂O₃(01-12)", "family": "junctions of semiconductors and insulators", "design": {"substrate": "Cr2O3", "film": "Ta3N5", "fit": 1}, "method": "One abrupt interface between two stoichiometric slabs in vacuum, at 0 K, with the film strained to the substrate. Indices are on the axes of each space group's standard setting. Each crystal was relaxed beforehand in r²SCAN+rVV10 in VASP. The learned potential PET-MAD ranked its faces and endings, and with D3 chose the arrangement, and but for magnetic metals and some other magnets set the film's thinning and inner displacements and each slab's far face, which DFT holds as they are. r²SCAN+rVV10 in our DFT code (PAW, 480 eV, dipole correction) relaxed up to 6 Å on each side of the interface, and the same atoms of each slab alone, for up to three pairs of endings. The values are those of the pair with the highest work of separation less the cost of its two cuts, which is the potential's less what the bare slabs gain in DFT. Band edges are those of the unstrained bulk crystals in HSE06, plus any spin–orbit shift from r²SCAN in VASP, lined up by the atoms' potentials in each slab's middle, and followed to the interface along any field there.", "check_against_measurements": {"summary": "The valence offsets were compared with published measurements on 103 pairs, whatever face was measured, and the conduction offsets on 40, many of them derived from measured gaps. They were 0.91 and 0.93 eV off (root mean square). Half of the valence offsets were within 0.38 eV, but 19 missed by over 1 eV, and the worst by 3.9 eV. Sorted afterwards, those with a face that is said to be made neutral by a partly filled plane, or with a warning of a field, did no better than predicting no change, and those with a gap of over 6 eV were about 1.2 eV off. The work and the dipole are unchecked. About a fifth of the library was added after this comparison: most of its magnets, ordered alloys and semimetals, every crystal of over 24 atoms, and those with Pr, Nd or a noble gas.", "properties": {"valence offset": {"bar": "missed, with a mean error in a change of 0.92 eV, against a bar of 0.35 and 1.76 for predicting no change", "least_change_taken_as_resolved": "0.95 eV"}, "conduction offset": {"bar": "missed, with a mean error in a change of 0.70 eV, against a bar of 0.35 and 1.42 for predicting no change", "least_change_taken_as_resolved": "0.95 eV"}}}, "known_limit": "Our DFT code often warns that a k-mesh, which is shifted off Γ, lacks the crystal's symmetry. For 107 bulk crystals with that warning, the HSE06 gaps were within 0.1 eV of VASP's. Its effect on the slabs is untested.", "warnings": ["HSE06 can miss a magnet's gap by over 1 eV. It makes those of iron(III)'s and chromium(III)'s oxides too wide, and those of manganese(II)'s compounds too narrow.", "Nothing tests how far the two crystals would react in time, or whether this interface could be grown. Other faces, endings or oxygen contents can give very different values."], "substrate": {"formula": "Cr2O3", "space_group": "R-3c", "lattice_lengths_A": [4.943, 4.943, 13.626], "face": "(01-12)", "cells_in_the_ending": 1, "outer_planes_before_relaxing": "O₂, Cr₂ at 0.4 Å, O₂ at 1.1 Å, Cr₂ at 1.8 Å", "on_the_relaxed_bare_face": "each element's outermost atom lies at a depth of 0.0 Å for O and 0.5 Å for Cr", "space_group_note": "The group is that without the spins. The cell was relaxed in a magnetic order of lower symmetry.", "hse06_gap_eV": 4.54, "r2scan_rvv10_gap_without_spin_orbit_coupling_eV": 2.59, "spin_orbit_coupling_included": false, "bare_ionisation_energy_eV": 6.88, "bare_electron_affinity_eV": 2.33}, "film": {"formula": "Ta3N5", "space_group": "Cmcm", "lattice_lengths_A": [3.874, 10.24, 10.272], "face": "(110)", "cells_in_the_ending": 1, "outer_planes_before_relaxing": "N₃, Ta₃ at 0.6 Å, N₂ at 0.9 Å, N₂ at 1.3 Å", "on_the_relaxed_bare_face": "each element's outermost atom lies at a depth of 0.0 Å for N and 0.5 Å for Ta", "note": "The lattice lengths are the unstrained crystal's, and the bare levels the strained film's.", "hse06_gap_eV": 2.24, "r2scan_rvv10_gap_without_spin_orbit_coupling_eV": 1.58, "spin_orbit_coupling_included": true, "bare_ionisation_energy_eV": 6.19, "bare_electron_affinity_eV": 3.96}, "fit": "1 cell of Ta₃N₅(110) on 2 of Cr₂O₃(01-12), with [1-10] along [01-1-1], in 53.0 Å² and 212 atoms; the film is strained by −2.0% and −3.8% in the plane and +2.8% along its normal", "values": {"valence_offset_eV": 1.05, "conduction_offset_eV": -1.26, "work_of_separation_J_per_m2": 1.86, "shortest_distance_across_A": 1.95, "interface_dipole_eV": 0.36, "alignment": "straddling (type I), with the lower conduction edge in Ta₃N₅ and the higher valence edge in Ta₃N₅"}, "standard_errors": {}, "definitions": {"valence_offset_eV": "The film's valence edge less the substrate's.", "conduction_offset_eV": "The film's conduction edge less the substrate's.", "work_of_separation_J_per_m2": "The energy to part the interface into two relaxed slabs, with the film still strained.", "shortest_distance_across_A": "The shortest distance between an atom of the substrate and one of the film.", "interface_dipole_eV": "How far joining raises the film's levels against the substrate's, from where a common vacuum level puts them."}, "search": ["the learned potential PET-MAD, with D3's dispersion, relaxed 32 placings, and has a work of separation of 1.80 J/m² for this one", "Cr₂O₃ ends, before relaxing and in one cell of its face, in O₂, Cr₂ at 0.4 Å, O₂ at 1.1 Å, Cr₂ at 1.8 Å", "Ta₃N₅ ends, before relaxing and in one cell of its face, in N₃, Ta₃ at 0.6 Å, N₂ at 0.9 Å, N₂ at 1.3 Å", "the potential has no spin, and was given Ga in place of Cr"], "other_endings": [], "bonding": "shortest distance across 1.95 Å (N–Cr, the film's atom first); contacts within 1.17 times their covalent radii and 0.7 Å of both atoms' shortest: N–Cr 5.7 per nm² at 1.95–2.18 Å, Ta–O 5.7 per nm² at 2.13–2.28 Å, Ta–Cr 1.9 per nm² at 3.44 Å", "magnetism": ["bulk Cr₂O₃ is antiferromagnetic, with 2.8 µB on Cr, which came lowest from 10 collinear starts in VASP's r²SCAN before it was relaxed, by 23 meV for each magnetic atom; longer and non-collinear orders weren't tried, and the real crystal's may differ", "in our DFT code's spheres, which differ from VASP's, its magnetic atoms nearest the interface have 2.3 µB on Cr, against 2.3 µB on Cr at the bare face; inside the slab they have 2.3 to 2.4 µB on Cr", "Cr₂O₃'s cells are counted as magnetic ones, and its slab's moments needn't cancel", "with spins started as in the bulk, the joined cell has 0.0 µB, and its parts 0.0"], "moments_of_the_structures_atoms_bohr_magnetons": [-0.02, -0.02, -2.3, -2.3, -0.02, -0.02, 2.3, 2.3, 0.01, 0.01, -0.0, -0.0, -2.29, -2.29, 0.0, 0.0, 2.35, 2.35, 0.0, 0.0, -0.0, -0.0, -2.34, -2.34, 0.0, 0.0, 2.34, 2.34, -0.0, 0.0, 0.0, 0.0, -2.34, -2.34, -0.0, -0.0, 2.33, 2.31, 0.0, 0.0, 0.01, -0.01, -2.3, -2.36, 0.02, 0.01, 2.29, 2.33, -0.0, 0.01, -0.02, -0.02, -2.3, -2.3, -0.02, -0.02, 2.3, 2.3, 0.01, 0.01, -0.0, -0.0, -2.29, -2.29, 0.0, 0.0, 2.35, 2.35, 0.0, 0.0, -0.0, -0.0, -2.34, -2.34, 0.0, 0.0, 2.34, 2.34, 0.0, 0.0, -0.0, 0.0, -2.34, -2.34, 0.0, 0.0, 2.34, 2.33, -0.0, -0.0, 0.0, -0.01, -2.31, -2.31, -0.0, 0.01, 2.27, 2.34, 0.02, 0.01, 0.0, -0.0, -0.0, -0.0, 0.0, 0.0, 0.0, 0.0, -0.0, -0.0, -0.0, -0.0, 0.0, 0.0, -0.0, 0.0, -0.0, 0.0, 0.0, -0.0, -0.0, -0.0, 0.0, 0.0, -0.0, 0.0, 0.0, 0.0, 0.0, 0.0, 0.0, 0.0, 0.0, 0.0, 0.0, 0.0, 0.0, 0.0, 0.0, 0.0, -0.0, 0.0, 0.0, 0.0, 0.0, 0.0, 0.0, 0.0, 0.0, 0.0, 0.0, 0.0, 0.0, 0.0, 0.0, 0.0, 0.0, 0.0, 0.0, 0.0, 0.0, 0.0, 0.0, 0.0, 0.0, 0.0, 0.0, 0.0, 0.0, 0.0, 0.0, -0.0, 0.0, 0.0, 0.0, 0.0, 0.0, 0.0, 0.0, 0.0, 0.0, 0.0, 0.0, 0.0, 0.0, 0.0, 0.0, 0.0, 0.0, 0.0, 0.0, 0.0, 0.0, 0.0, 0.0, 0.0, 0.01, 0.0, 0.0, 0.0, 0.01, 0.01, 0.0, -0.0, -0.0, 0.0, 0.0, 0.01, 0.02, 0.01, -0.01, -0.0], "structure": {"cell_A": [[0.0, 5.364, 0.0], [-9.886, 0.0, 0.0], [0.0, 0.0, 56.0]], "symbols": "O O Cr Cr O O Cr Cr O O O O Cr Cr O O Cr Cr O O O O Cr Cr O O Cr Cr O O O O Cr Cr O O Cr Cr O O O O Cr Cr O O Cr Cr O O O O Cr Cr O O Cr Cr O O O O Cr Cr O O Cr Cr O O O O Cr Cr O O Cr Cr O O O O Cr Cr O O Cr Cr O O O O Cr Cr O O Cr Cr O O N N N Ta Ta Ta N N N N Ta Ta Ta N N N N N N Ta Ta Ta N N N N Ta Ta Ta N N N N N N Ta Ta Ta N N N N Ta Ta Ta N N N N N N Ta Ta Ta N N N N Ta Ta Ta N N N N N N Ta Ta Ta N N N N Ta Ta Ta N N N N N N Ta Ta Ta N N N N Ta Ta Ta N N N N N N Ta Ta Ta N N N N Ta Ta Ta N N N", "substrate_atoms": 100, "positions_from_the_learned_potential_A": [[-3.21, 1.16, 6.58], [-4.2, 3.84, 6.58], [-9.73, 0.25, 7.0], [-2.62, 2.94, 7.0], [-0.96, 1.76, 7.55], [-1.51, 4.44, 7.55], [-2.44, 0.57, 8.37], [-0.03, 3.26, 8.37], [-4.17, 5.18, 8.81], [-3.24, 2.5, 8.81], [-0.76, 3.41, 10.15], [-1.71, 0.73, 10.15], [-2.47, 2.64, 10.54], [-9.88, 5.32, 10.54], [-3.42, 4.1, 11.3], [-3.99, 1.42, 11.3], [-0.0, 2.98, 12.0], [-2.47, 0.3, 12.0], [-1.71, 2.12, 12.41], [-0.76, 4.8, 12.41], [-3.23, 0.31, 13.81], [-4.18, 2.99, 13.81], [-0.0, 4.81, 14.22], [-2.47, 2.13, 14.22], [-0.95, 1.01, 14.92], [-1.52, 3.69, 14.92], [-2.47, 5.26, 15.63], [-0.0, 2.57, 15.63], [-4.18, 4.39, 16.04], [-3.23, 1.71, 16.04], [-0.76, 2.59, 17.43], [-1.71, 5.27, 17.43], [-2.47, 1.73, 17.85], [-0.0, 4.41, 17.85], [-3.43, 3.24, 18.59], [-3.97, 0.55, 18.6], [-0.02, 2.03, 19.31], [-2.46, 4.73, 19.31], [-1.73, 1.26, 19.72], [-0.77, 3.94, 19.75], [-3.19, 4.87, 21.12], [-4.22, 2.24, 21.1], [-9.87, 4.17, 21.47], [-2.58, 1.36, 21.48], [-1.04, 0.21, 22.37], [-1.56, 2.76, 22.3], [-2.49, 4.24, 22.95], [-9.8, 1.77, 22.83], [-4.34, 3.75, 23.25], [-3.59, 0.9, 23.37], [-8.16, 1.16, 6.58], [-9.14, 3.84, 6.58], [-4.79, 0.25, 7.0], [-7.57, 2.94, 7.0], [-5.9, 1.76, 7.55], [-6.45, 4.44, 7.55], [-7.38, 0.57, 8.37], [-4.98, 3.26, 8.37], [-9.11, 5.18, 8.81], [-8.18, 2.5, 8.81], [-5.7, 3.41, 10.15], [-6.65, 0.73, 10.15], [-7.42, 2.64, 10.54], [-4.94, 5.32, 10.54], [-8.37, 4.1, 11.3], [-8.94, 1.42, 11.3], [-4.94, 2.98, 12.0], [-7.41, 0.3, 12.0], [-6.65, 2.12, 12.41], [-5.7, 4.8, 12.41], [-8.17, 0.31, 13.81], [-9.13, 2.99, 13.81], [-4.94, 4.81, 14.22], [-7.41, 2.13, 14.22], [-5.89, 1.01, 14.92], [-6.46, 3.69, 14.92], [-7.41, 5.26, 15.63], [-4.94, 2.57, 15.63], [-9.13, 4.39, 16.04], [-8.17, 1.71, 16.04], [-5.7, 2.59, 17.43], [-6.65, 5.27, 17.43], [-7.41, 1.73, 17.85], [-4.94, 4.41, 17.85], [-8.4, 3.23, 18.59], [-8.93, 0.55, 18.57], [-4.93, 2.06, 19.33], [-7.43, 4.72, 19.28], [-6.64, 1.28, 19.64], [-5.71, 3.97, 19.68], [-8.17, 4.88, 21.06], [-9.13, 2.09, 21.04], [-4.97, 4.21, 21.42], [-7.4, 1.37, 21.37], [-6.0, 0.26, 22.2], [-6.52, 2.88, 22.16], [-7.44, 4.34, 22.95], [-5.12, 1.96, 23.06], [-9.14, 3.54, 23.15], [-8.2, 0.89, 23.4], [-7.69, 1.84, 49.42], [-1.32, 1.92, 49.38], [-4.49, 1.19, 49.11], [-9.44, 1.02, 48.88], [-2.66, 0.53, 48.67], [-6.36, 0.49, 48.65], [-8.22, 4.88, 48.29], [-0.83, 4.79, 48.84], [-5.79, 3.93, 48.31], [-3.19, 4.07, 47.96], [-1.38, 3.26, 47.89], [-7.57, 3.21, 47.81], [-4.48, 2.65, 47.56], [-9.44, 2.14, 47.33], [-6.23, 1.45, 47.04], [-2.72, 1.47, 47.05], [-7.65, 3.39, 45.72], [-1.27, 3.42, 45.72], [-4.48, 2.76, 45.46], [-9.43, 2.36, 45.28], [-2.6, 1.74, 45.04], [-6.33, 1.73, 45.03], [-8.14, 0.92, 44.66], [-0.8, 0.92, 44.69], [-5.74, 0.03, 44.38], [-3.19, 0.05, 44.33], [-1.38, 4.59, 44.02], [-7.56, 4.58, 44.03], [-4.47, 3.96, 43.79], [-9.41, 3.56, 43.65], [-6.22, 2.89, 43.39], [-2.71, 2.89, 43.39], [-7.65, 4.76, 41.98], [-1.28, 4.77, 41.98], [-4.47, 4.09, 41.73], [-9.41, 3.69, 41.59], [-2.61, 3.06, 41.35], [-6.32, 3.07, 41.35], [-8.13, 2.26, 40.99], [-0.8, 2.24, 41.04], [-5.74, 1.37, 40.65], [-3.19, 1.39, 40.61], [-1.38, 0.57, 40.3], [-7.56, 0.56, 40.3], [-4.47, 5.3, 40.06], [-9.41, 4.9, 39.92], [-6.22, 4.23, 39.66], [-2.71, 4.23, 39.67], [-7.65, 0.74, 38.26], [-1.28, 0.74, 38.26], [-4.47, 0.07, 38.0], [-9.41, 5.03, 37.86], [-2.61, 4.41, 37.63], [-6.32, 4.41, 37.62], [-8.13, 3.6, 37.27], [-0.8, 3.59, 37.31], [-5.74, 2.71, 36.93], [-3.19, 2.73, 36.88], [-1.38, 1.91, 36.57], [-7.56, 1.91, 36.58], [-4.47, 1.28, 36.34], [-9.41, 0.88, 36.2], [-6.22, 0.21, 35.94], [-2.71, 0.21, 35.94], [-7.65, 2.08, 34.54], [-1.28, 2.09, 34.53], [-4.47, 1.41, 34.28], [-9.41, 1.01, 34.14], [-2.61, 0.39, 33.9], [-6.32, 0.39, 33.9], [-8.13, 4.94, 33.55], [-0.8, 4.93, 33.59], [-5.74, 4.06, 33.21], [-3.19, 4.08, 33.16], [-1.38, 3.25, 32.85], [-7.56, 3.25, 32.85], [-4.47, 2.63, 32.61], [-9.41, 2.22, 32.47], [-6.22, 1.55, 32.21], [-2.71, 1.56, 32.22], [-7.65, 3.42, 30.81], [-1.28, 3.43, 30.81], [-4.47, 2.76, 30.55], [-9.41, 2.35, 30.41], [-2.61, 1.73, 30.18], [-6.32, 1.73, 30.17], [-8.13, 0.94, 29.77], [-0.8, 0.9, 29.97], [-5.74, 0.01, 29.53], [-3.2, 0.06, 29.48], [-1.4, 4.6, 29.24], [-7.54, 4.59, 29.1], [-4.49, 3.96, 28.85], [-9.41, 3.58, 28.78], [-6.18, 2.88, 28.44], [-2.73, 2.91, 28.51], [-7.59, 4.77, 27.09], [-1.31, 4.79, 27.27], [-4.5, 4.14, 26.72], [-9.41, 3.68, 26.72], [-2.67, 3.01, 26.46], [-6.3, 3.11, 26.28], [-8.08, 2.21, 26.35], [-0.84, 2.37, 25.97], [-5.79, 1.59, 25.05], [-3.33, 1.31, 26.03], [-1.41, 0.46, 25.72], [-7.7, 0.56, 25.4], [-4.46, 5.28, 24.96], [-9.5, 5.11, 25.31], [-6.41, 4.41, 24.74], [-2.53, 4.39, 24.86]], "relaxed_positions_A": [[-3.21, 1.16, 6.58], [-4.2, 3.84, 6.58], [-9.73, 0.25, 7.0], [-2.62, 2.94, 7.0], [-0.96, 1.76, 7.55], [-1.51, 4.44, 7.55], [-2.44, 0.57, 8.37], [-0.03, 3.26, 8.37], [-4.17, 5.18, 8.81], [-3.24, 2.5, 8.81], [-0.76, 3.41, 10.15], [-1.71, 0.73, 10.15], [-2.47, 2.64, 10.54], [-9.88, 5.32, 10.54], [-3.42, 4.1, 11.3], [-3.99, 1.42, 11.3], [0.0, 2.98, 12.0], [-2.47, 0.3, 12.0], [-1.71, 2.12, 12.41], [-0.76, 4.8, 12.41], [-3.23, 0.31, 13.81], [-4.18, 2.99, 13.81], [0.0, 4.81, 14.22], [-2.47, 2.13, 14.22], [-0.95, 1.01, 14.92], [-1.52, 3.69, 14.92], [-2.47, 5.26, 15.63], [0.0, 2.57, 15.63], [-4.18, 4.39, 16.04], [-3.23, 1.71, 16.04], [-0.76, 2.59, 17.43], [-1.71, 5.27, 17.43], [-2.47, 1.73, 17.85], [0.0, 4.41, 17.85], [-3.42, 3.29, 18.55], [-3.99, 0.61, 18.54], [-0.02, 2.17, 19.25], [-2.47, 4.85, 19.24], [-1.72, 1.31, 19.69], [-0.77, 3.99, 19.67], [-3.22, 4.87, 21.01], [-4.19, 2.21, 21.08], [-9.88, 4.01, 21.51], [-2.5, 1.3, 21.5], [-0.96, 0.2, 22.27], [-1.5, 2.84, 22.24], [-2.52, 4.4, 22.85], [-9.77, 1.8, 22.84], [-4.27, 3.69, 23.24], [-3.42, 0.82, 23.27], [-8.16, 1.16, 6.58], [-9.14, 3.84, 6.58], [-4.79, 0.25, 7.0], [-7.57, 2.94, 7.0], [-5.9, 1.76, 7.55], [-6.45, 4.44, 7.55], [-7.38, 0.57, 8.37], [-4.98, 3.26, 8.37], [-9.11, 5.18, 8.81], [-8.18, 2.5, 8.81], [-5.7, 3.41, 10.15], [-6.65, 0.73, 10.15], [-7.42, 2.64, 10.54], [-4.94, 5.32, 10.54], [-8.37, 4.1, 11.3], [-8.94, 1.42, 11.3], [-4.94, 2.98, 12.0], [-7.41, 0.3, 12.0], [-6.65, 2.12, 12.41], [-5.7, 4.8, 12.41], [-8.17, 0.31, 13.81], [-9.13, 2.99, 13.81], [-4.94, 4.81, 14.22], [-7.41, 2.13, 14.22], [-5.89, 1.01, 14.92], [-6.46, 3.69, 14.92], [-7.41, 5.26, 15.63], [-4.94, 2.57, 15.63], [-9.13, 4.39, 16.04], [-8.17, 1.71, 16.04], [-5.7, 2.59, 17.43], [-6.65, 5.27, 17.43], [-7.41, 1.73, 17.85], [-4.94, 4.41, 17.85], [-8.37, 3.28, 18.55], [-8.94, 0.61, 18.54], [-4.94, 2.17, 19.25], [-7.43, 4.85, 19.24], [-6.66, 1.31, 19.65], [-5.71, 3.99, 19.63], [-8.18, 4.87, 21.05], [-9.14, 2.15, 21.04], [-4.94, 4.04, 21.42], [-7.41, 1.3, 21.45], [-5.88, 0.25, 22.13], [-6.48, 2.9, 22.1], [-7.36, 4.41, 22.84], [-5.03, 1.86, 22.9], [-9.02, 3.5, 23.17], [-8.09, 0.89, 23.3], [-7.63, 1.82, 49.35], [-1.25, 1.9, 49.31], [-4.43, 1.17, 49.04], [-9.37, 1.0, 48.81], [-2.59, 0.51, 48.6], [-6.29, 0.47, 48.58], [-8.16, 4.86, 48.22], [-0.76, 4.77, 48.77], [-5.72, 3.91, 48.24], [-3.12, 4.05, 47.89], [-1.31, 3.24, 47.82], [-7.5, 3.19, 47.74], [-4.41, 2.63, 47.48], [-9.38, 2.12, 47.26], [-6.16, 1.43, 46.97], [-2.66, 1.45, 46.98], [-7.58, 3.37, 45.65], [-1.21, 3.4, 45.65], [-4.42, 2.74, 45.39], [-9.36, 2.34, 45.21], [-2.54, 1.72, 44.97], [-6.27, 1.71, 44.96], [-8.07, 0.9, 44.59], [-0.73, 0.9, 44.62], [-5.68, 0.01, 44.31], [-3.12, 0.03, 44.26], [-1.32, 4.57, 43.95], [-7.49, 4.56, 43.96], [-4.41, 3.94, 43.71], [-9.35, 3.54, 43.57], [-6.16, 2.87, 43.31], [-2.65, 2.87, 43.32], [-7.58, 4.74, 41.91], [-1.21, 4.75, 41.91], [-4.4, 4.07, 41.66], [-9.34, 3.67, 41.52], [-2.55, 3.04, 41.28], [-6.26, 3.05, 41.28], [-8.07, 2.24, 40.92], [-0.74, 2.22, 40.97], [-5.68, 1.35, 40.58], [-3.12, 1.37, 40.54], [-1.32, 0.55, 40.23], [-7.49, 0.54, 40.23], [-4.41, 5.28, 39.99], [-9.35, 4.88, 39.85], [-6.16, 4.21, 39.59], [-2.65, 4.21, 39.6], [-7.58, 0.72, 38.19], [-1.21, 0.72, 38.19], [-4.4, 0.05, 37.93], [-9.34, 5.01, 37.79], [-2.55, 4.39, 37.56], [-6.26, 4.39, 37.55], [-8.07, 3.58, 37.2], [-0.74, 3.57, 37.24], [-5.68, 2.69, 36.86], [-3.12, 2.71, 36.81], [-1.32, 1.89, 36.5], [-7.49, 1.89, 36.51], [-4.41, 1.26, 36.27], [-9.35, 0.86, 36.13], [-6.16, 0.19, 35.87], [-2.65, 0.19, 35.87], [-7.58, 2.06, 34.47], [-1.21, 2.07, 34.46], [-4.4, 1.39, 34.21], [-9.34, 0.99, 34.07], [-2.55, 0.37, 33.83], [-6.26, 0.37, 33.83], [-8.07, 4.92, 33.47], [-0.74, 4.91, 33.52], [-5.68, 4.04, 33.14], [-3.12, 4.06, 33.09], [-1.32, 3.23, 32.78], [-7.49, 3.23, 32.78], [-4.41, 2.61, 32.54], [-9.35, 2.2, 32.4], [-6.16, 1.53, 32.14], [-2.65, 1.54, 32.15], [-7.58, 3.4, 30.74], [-1.21, 3.41, 30.74], [-4.4, 2.74, 30.48], [-9.34, 2.33, 30.34], [-2.55, 1.71, 30.11], [-6.26, 1.71, 30.1], [-8.07, 0.89, 29.74], [-0.74, 0.9, 29.82], [-5.67, 0.01, 29.39], [-3.15, 0.02, 29.43], [-1.35, 4.57, 29.15], [-7.46, 4.56, 29.04], [-4.43, 3.91, 28.78], [-9.34, 3.55, 28.69], [-6.12, 2.85, 28.37], [-2.66, 2.88, 28.43], [-7.53, 4.74, 27.01], [-1.25, 4.73, 27.17], [-4.43, 4.12, 26.64], [-9.34, 3.64, 26.65], [-2.58, 2.98, 26.38], [-6.23, 3.06, 26.18], [-8.0, 2.19, 26.25], [-0.77, 2.33, 25.84], [-5.71, 1.55, 24.94], [-3.27, 1.28, 25.94], [-1.35, 0.41, 25.63], [-7.62, 0.5, 25.34], [-4.4, 5.21, 24.92], [-9.44, 5.08, 25.21], [-6.34, 4.36, 24.65], [-2.47, 4.33, 24.79]], "largest_force_eV_per_A": 0.046}, "run_times": ["structure search with the learned potential PET-MAD and D3 (212 atoms): 395 s on 16 vCPUs (Intel Xeon).", "r²SCAN+rVV10 potentials and edges of a bulk crystal in our DFT code, 2 runs (10 to 16 atoms): 6 to 21 s each on 16 vCPUs (AMD EPYC).", "HSE06 band edges of a bulk crystal in our DFT code, 2 runs (10 to 16 atoms): 13 to 43 s each on 16 vCPUs (AMD EPYC, Intel Xeon).", "r²SCAN+rVV10 relaxation of a slab in our DFT code, 4 runs (100 to 212 atoms): 227 to 3,938 s each on 16 vCPUs (Intel Xeon).", "r²SCAN+rVV10 single point of a slab in our DFT code, 3 runs (100 to 212 atoms): 43 to 578 s each on 16 vCPUs (Intel Xeon)."]}